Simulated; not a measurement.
{"series": "Tensile strength of grain boundaries of NiAl (CsCl type) with Zr in place of Ni", "what_changes": "the boundary, and with it the coverage", "about": "These values are gathered from the members' own records, and the series may have further members that aren't given here. A pair of members is compared in the methods that have both. The methods disagree on it if two put it in opposite orders, each by more than any stated margin, and it's otherwise too close to tell if one is within that margin. Signs are counted likewise. A percentage is null where the mean size is within the margin. Agreement between methods doesn't show that they're right.", "quantities": [{"quantity": "the ideal tensile strength, in GPa", "methods_and_checks": ["Plane-wave PAW DFT in VASP 6.6.1 (our patched build, which its runs name), at 0 K, without vibrations or spin–orbit coupling. A periodic bicrystal is stretched along its boundaries' normal, with its width held at the bulk's and no shear strain, and its atoms are relaxed at each step. The strength is the highest normal stress on that path. r²SCAN, PBEsol and RPBE each have a path of their own, on their own lattice and with their own random shaking. The cell is too small for a crack or a dislocation to start locally, so this is an ideal strength, far above a real one. In our tests, other shaking and a finer k-mesh changed 15 strengths of six boundaries by a median 2%, but one by over 10% (Cu with Bi), and moved Cu's stresses before the peak by up to 9% of its strength, and Al's by about 5%. Merely rerunning an Ir boundary that rearranges changed its strength by up to 12%. Doubling the cell's narrow side lowered the strength of Mo's Σ5 (310) by 11%, and made the Σ3 (111) of Mo and W give way sooner too, but didn't change that of NiAl's Σ5 (310). A second code, our DFT code, with the unstretched cell's height and shear relaxed, gave seven r²SCAN strengths from 5% lower to 0.5% higher. Guests' effects on this strength in compounds have no lab check."], "members": [{"member": "Σ5 (210)[001] symmetric tilt boundary, at 2.7 atoms per nm²", "note": "In r²SCAN, PBEsol and RPBE, the boundary with Zr gave way in part before its highest stress, so that is a rearranged structure's, and may depend much on the steps and the shaking.", "r²SCAN": 14.5, "PBEsol": 14.9, "RPBE": 12.2}, {"member": "Σ5 (310)[001] symmetric tilt boundary, at 1.9 atoms per nm²", "r²SCAN": 18.4, "PBEsol": 18.6, "RPBE": 15.8}, {"member": "Σ9 (221)[1-10] symmetric tilt boundary, at 4.1 atoms per nm²", "note": "Of its clean, unstrained form in our DFT code: few or none of the search's random starts led straight to this form, so a lower one may well exist. In PBEsol and RPBE, the boundary with Zr gave way in part before its highest stress, so that is a rearranged structure's, and may depend much on the steps and the shaking.", "r²SCAN": 15.9, "PBEsol": 18.8, "RPBE": 16.7}], "agreement": {"margin": 0.9, "all methods": {"on_each_member's_sign": {"agree": 3, "disagree": 0}, "on_each_pair's_order": {"agree": 2, "disagree": 0, "too_close_to_tell": 1}}, "PBEsol against r²SCAN": {"on_each_member's_sign": {"agree": 3, "disagree": 0}, "on_each_pair's_order": {"agree": 2, "disagree": 0, "too_close_to_tell": 1}, "mean_difference": 1.17, "mean_absolute_difference_as_percent_of_the_mean_size": 7.2, "mean_absolute_difference_in_changes_between_members_as_percent_of_their_mean_size": 69.2}, "RPBE against r²SCAN": {"on_each_member's_sign": {"agree": 3, "disagree": 0}, "on_each_pair's_order": {"agree": 2, "disagree": 0, "too_close_to_tell": 1}, "mean_difference": -1.37, "mean_absolute_difference_as_percent_of_the_mean_size": 11.7, "mean_absolute_difference_in_changes_between_members_as_percent_of_their_mean_size": 87.2}}}, {"quantity": "its change from that of the clean boundary, in per cent", "methods_and_checks": ["Plane-wave PAW DFT in VASP 6.6.1 (our patched build, which its runs name), at 0 K, without vibrations or spin–orbit coupling. A periodic bicrystal is stretched along its boundaries' normal, with its width held at the bulk's and no shear strain, and its atoms are relaxed at each step. The strength is the highest normal stress on that path. r²SCAN, PBEsol and RPBE each have a path of their own, on their own lattice and with their own random shaking. The cell is too small for a crack or a dislocation to start locally, so this is an ideal strength, far above a real one. In our tests, other shaking and a finer k-mesh changed 15 strengths of six boundaries by a median 2%, but one by over 10% (Cu with Bi), and moved Cu's stresses before the peak by up to 9% of its strength, and Al's by about 5%. Merely rerunning an Ir boundary that rearranges changed its strength by up to 12%. Doubling the cell's narrow side lowered the strength of Mo's Σ5 (310) by 11%, and made the Σ3 (111) of Mo and W give way sooner too, but didn't change that of NiAl's Σ5 (310). A second code, our DFT code, with the unstretched cell's height and shear relaxed, gave seven r²SCAN strengths from 5% lower to 0.5% higher. Guests' effects on this strength in compounds have no lab check."], "members": [{"member": "Σ5 (210)[001] symmetric tilt boundary, at 2.7 atoms per nm²", "note": "In r²SCAN, PBEsol and RPBE, the boundary with Zr gave way in part before its highest stress, so that is a rearranged structure's, and may depend much on the steps and the shaking.", "r²SCAN": -22.8, "PBEsol": -25.9, "RPBE": -25.3}, {"member": "Σ5 (310)[001] symmetric tilt boundary, at 1.9 atoms per nm²", "r²SCAN": -13.3, "PBEsol": -12.2, "RPBE": -9.6}, {"member": "Σ9 (221)[1-10] symmetric tilt boundary, at 4.1 atoms per nm²", "note": "Of its clean, unstrained form in our DFT code: few or none of the search's random starts led straight to this form, so a lower one may well exist. In PBEsol and RPBE, the boundary with Zr gave way in part before its highest stress, so that is a rearranged structure's, and may depend much on the steps and the shaking.", "r²SCAN": -29.4, "PBEsol": -15.9, "RPBE": -10.1}], "agreement": {"margin": 10.0, "all methods": {"on_each_member's_sign": {"agree": 2, "disagree": 0, "too_close_to_tell": 1}, "on_each_pair's_order": {"agree": 0, "disagree": 0, "too_close_to_tell": 3}}, "PBEsol against r²SCAN": {"on_each_member's_sign": {"agree": 3, "disagree": 0}, "on_each_pair's_order": {"agree": 0, "disagree": 0, "too_close_to_tell": 3}, "mean_difference": 3.83, "mean_absolute_difference_as_percent_of_the_mean_size": 27.0, "mean_absolute_difference_in_changes_between_members_as_percent_of_their_mean_size": 103.1}, "RPBE against r²SCAN": {"on_each_member's_sign": {"agree": 2, "disagree": 0, "too_close_to_tell": 1}, "on_each_pair's_order": {"agree": 0, "disagree": 0, "too_close_to_tell": 3}, "mean_difference": 6.83, "mean_absolute_difference_as_percent_of_the_mean_size": 38.9, "mean_absolute_difference_in_changes_between_members_as_percent_of_their_mean_size": 135.4}}}]}